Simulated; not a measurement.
{"material": "R-3m RbLuO₂(0001) on P-3m1 BaMg₂As₂(0001)", "family": "junctions of semiconductors and insulators", "design": {"substrate": "BaMg2As2", "film": "RbLuO2", "fit": 1}, "method": "One abrupt interface between two stoichiometric slabs in vacuum, at 0 K, with the film strained to the substrate. Indices are on the axes of each space group's standard setting. Each crystal was relaxed beforehand in r²SCAN+rVV10 in VASP. The learned potential PET-MAD ranked its faces and endings, and with D3 chose the arrangement, and but for magnetic metals and some other magnets set the film's thinning and inner displacements and each slab's far face, which DFT holds as they are. r²SCAN+rVV10 in our DFT code (PAW, 480 eV, dipole correction) relaxed up to 6 Å on each side of the interface, and the same atoms of each slab alone, for up to three pairs of endings. The values are those of the pair with the highest work of separation less the cost of its two cuts, which is the potential's less what the bare slabs gain in DFT. Band edges are those of the unstrained bulk crystals in HSE06, plus any spin–orbit shift from r²SCAN in VASP, lined up by the atoms' potentials in each slab's middle, and followed to the interface along any field there.", "check_against_measurements": {"summary": "The valence offsets were compared with published measurements on 103 pairs, whatever face was measured, and the conduction offsets on 40, many of them derived from measured gaps. They were 0.91 and 0.93 eV off (root mean square). Half of the valence offsets were within 0.38 eV, but 19 missed by over 1 eV, and the worst by 3.9 eV. Sorted afterwards, those with a face that is said to be made neutral by a partly filled plane, or with a warning of a field, did no better than predicting no change, and those with a gap of over 6 eV were about 1.2 eV off. The work and the dipole are unchecked. About a fifth of the library was added after this comparison: most of its magnets, ordered alloys and semimetals, every crystal of over 24 atoms, and those with Pr, Nd or a noble gas.", "properties": {"valence offset": {"bar": "missed, with a mean error in a change of 0.92 eV, against a bar of 0.35 and 1.76 for predicting no change", "least_change_taken_as_resolved": "0.95 eV"}, "conduction offset": {"bar": "missed, with a mean error in a change of 0.70 eV, against a bar of 0.35 and 1.42 for predicting no change", "least_change_taken_as_resolved": "0.95 eV"}}}, "known_limit": "Where our DFT code holds a lanthanide's 4f shell in the core, it uses pslibrary's PAW files with an added f projector. That projector was set by agreement with VASP, so a repeat in VASP isn't wholly independent.", "warnings": ["The 4f electrons of Lu are held in the core, as for a trivalent atom, by pslibrary's PAW files with an added f projector that was set by agreement with VASP.", "Nothing tests how far the two crystals would react in time, or whether this interface could be grown. Other faces, endings or oxygen contents can give very different values."], "caution": "Some of these results are doubtful; see the notes after them.", "substrate": {"formula": "BaMg2As2", "space_group": "P-3m1", "lattice_lengths_A": [4.468, 4.468, 7.729], "face": "(0001)", "cells_in_the_ending": 1, "outer_planes_before_relaxing": "Mg, As at 0.8 Å, Ba at 2.9 Å", "on_the_relaxed_bare_face": "each element's outermost atom lies at a depth of 0.0 Å for Mg, 0.6 Å for As and 2.8 Å for Ba", "hse06_gap_eV": 1.57, "r2scan_rvv10_gap_without_spin_orbit_coupling_eV": 1.4, "spin_orbit_coupling_included": true, "bare_ionisation_energy_eV": 4.26, "bare_electron_affinity_eV": 2.69}, "film": {"formula": "RbLuO2", "space_group": "R-3m", "lattice_lengths_A": [3.366, 3.366, 19.334], "face": "(0001)", "cells_in_the_ending": 2, "outer_planes_before_relaxing": "Rb, O₂ at 2.1 Å", "on_the_relaxed_bare_face": "each element's outermost atom lies at a depth of 0.0 Å for Rb, 1.8 Å for O and 2.8 Å for Lu", "note": "The lattice lengths are the unstrained crystal's, and the bare levels the strained film's.", "hse06_gap_eV": 5.17, "r2scan_rvv10_gap_without_spin_orbit_coupling_eV": 4.17, "spin_orbit_coupling_included": true, "bare_ionisation_energy_eV": 2.21, "bare_electron_affinity_eV": -2.96}, "fit": "12 cells of RbLuO₂(0001) on 7 of BaMg₂As₂(0001), with [1-100] along [5-4-10], in 121.0 Å² and 249 atoms; the film is strained by +1.4% and +1.4% in the plane and −0.7% along its normal", "values": {"valence_offset_eV": 0.81, "conduction_offset_eV": 4.41, "work_of_separation_J_per_m2": 0.18, "shortest_distance_across_A": 3.47, "interface_dipole_eV": -1.24, "alignment": "staggered (type II), with the lower conduction edge in BaMg₂As₂ and the higher valence edge in RbLuO₂"}, "standard_errors": {}, "definitions": {"valence_offset_eV": "The film's valence edge less the substrate's.", "conduction_offset_eV": "The film's conduction edge less the substrate's.", "work_of_separation_J_per_m2": "The energy to part the interface into two relaxed slabs, with the film still strained.", "shortest_distance_across_A": "The shortest distance between an atom of the substrate and one of the film.", "interface_dipole_eV": "How far joining raises the film's levels against the substrate's, from where a common vacuum level puts them."}, "search": ["the learned potential PET-MAD, with D3's dispersion, relaxed 32 placings, and has a work of separation of 0.38 J/m² for this one", "BaMg₂As₂ ends, before relaxing and in one cell of its face, in Mg, As at 0.8 Å, Ba at 2.9 Å", "RbLuO₂(0001) is made neutral by a partly filled outer plane, and ends, before relaxing and in 2 cells of its face, in Rb, O₂ at 2.1 Å"], "other_endings": [], "bonding": "shortest distance across 3.47 Å (Rb–Mg, the film's atom first); contacts within 1.17 times their covalent radii and 0.7 Å of both atoms' shortest: Rb–Mg 7.4 per nm² at 3.47–4.22 Å, Rb–As 0.8 per nm² at 3.86 Å", "structure": {"cell_A": [[-2.234, 11.608, 0.0], [-8.936, -7.739, 0.0], [0.0, 0.0, 57.6]], "symbols": "Mg As Ba As Mg Mg As Ba As Mg Mg As Ba As Mg Mg As Ba As Mg Mg As Ba As Mg Mg As Ba As Mg Mg As Ba As Mg Mg As Ba As Mg Mg As Ba As Mg Mg As Ba As Mg Mg As Ba As Mg Mg As Ba As Mg Mg As Ba As Mg Mg As Ba As Mg Mg As Ba As Mg Mg As Ba As Mg Mg As Ba As Mg Mg As Ba As Mg Mg As Ba As Mg Mg As Ba As Mg Mg As Ba As Mg Rb O O Lu Lu O O Rb Rb O O Lu Lu O O Rb Rb O O Lu Lu O O Rb Rb O O Lu Lu O O Rb Rb O O Lu Lu O O Rb Rb O O Lu Lu O O Rb Rb O O Lu Lu O O Rb Rb O O Lu Lu O O Rb Rb O O Lu Lu O O Rb Rb O O Lu Lu O O Rb Rb O O Lu Lu O O Rb Rb O O Lu Lu O O Rb Rb O O Lu Lu O O Rb Rb O O Lu Lu O O Rb Rb O O Lu Lu O O Rb Rb O O Lu Lu O O Rb Rb O O Lu Lu O O Rb Rb O O Lu Lu O O Rb", "substrate_atoms": 105, "positions_from_the_learned_potential_A": [[-4.47, -2.58, 7.28], [-6.71, -1.29, 7.86], [-6.7, -3.86, 10.06], [-4.47, -2.58, 12.16], [-6.7, -1.29, 12.96], [-4.47, -2.58, 14.86], [-6.7, -1.29, 15.66], [-6.7, -3.87, 17.77], [-4.47, -2.58, 19.89], [-6.7, -1.29, 20.69], [-4.47, -2.58, 22.59], [-6.7, -1.29, 23.39], [-6.7, -3.86, 25.41], [-4.45, -2.61, 27.81], [-6.69, -1.33, 28.21], [-6.71, 1.29, 7.28], [-8.94, 2.58, 7.86], [-8.93, 0.0, 10.06], [-6.7, 1.29, 12.16], [-8.94, 2.58, 12.96], [-6.7, 1.29, 14.86], [-8.94, 2.58, 15.66], [-8.94, 0.0, 17.77], [-6.7, 1.29, 19.89], [-8.94, 2.58, 20.69], [-6.7, 1.29, 22.59], [-8.94, 2.58, 23.39], [-8.94, 0.0, 25.44], [-6.72, 1.28, 27.81], [-8.95, 2.62, 28.19], [-2.24, 1.29, 7.28], [-4.47, 2.58, 7.86], [-4.47, 0.0, 10.06], [-2.23, 1.29, 12.16], [-4.47, 2.58, 12.96], [-2.23, 1.29, 14.86], [-4.47, 2.58, 15.66], [-4.47, 0.0, 17.77], [-2.23, 1.29, 19.89], [-4.47, 2.58, 20.69], [-2.23, 1.29, 22.59], [-4.47, 2.58, 23.39], [-4.47, -0.01, 25.43], [-2.25, 1.3, 27.78], [-4.5, 2.61, 28.1], [-4.47, 5.16, 7.28], [-6.71, 6.45, 7.86], [-6.7, 3.87, 10.06], [-4.47, 5.16, 12.16], [-6.7, 6.45, 12.96], [-4.47, 5.16, 14.86], [-6.7, 6.45, 15.66], [-6.7, 3.87, 17.77], [-4.47, 5.16, 19.89], [-6.7, 6.45, 20.69], [-4.47, 5.16, 22.59], [-6.7, 6.45, 23.39], [-6.71, 3.87, 25.4], [-4.46, 5.16, 27.71], [-6.69, 6.41, 28.09], [-8.94, 5.16, 7.28], [-8.94, -5.16, 7.86], [-8.93, -7.73, 10.06], [-8.94, 5.16, 12.16], [-8.94, -5.16, 12.96], [-8.94, 5.16, 14.86], [-8.94, -5.16, 15.66], [0.0, 0.0, 17.77], [-8.94, 5.16, 19.89], [-8.94, -5.16, 20.69], [-8.94, 5.16, 22.59], [-8.94, -5.16, 23.39], [-2.24, 11.6, 25.42], [-8.95, 5.18, 27.73], [-8.95, -5.14, 28.04], [-8.94, -2.58, 7.28], [-2.24, 6.45, 7.86], [-2.23, 3.87, 10.06], [-8.94, -2.58, 12.16], [-2.23, 6.45, 12.96], [-8.94, -2.58, 14.86], [-2.23, 6.45, 15.66], [-2.23, 3.87, 17.77], [-8.94, -2.58, 19.89], [-2.23, 6.45, 20.69], [-8.94, -2.58, 22.59], [-2.23, 6.45, 23.39], [-2.24, 3.88, 25.39], [-8.92, -2.58, 27.72], [-2.22, 6.4, 28.16], [-2.24, 9.03, 7.28], [-2.24, -1.29, 7.86], [-4.47, 7.74, 10.06], [-2.23, 9.03, 12.16], [-2.23, -1.29, 12.96], [-2.23, 9.03, 14.86], [-2.23, -1.29, 15.66], [-4.47, 7.74, 17.77], [-2.23, 9.03, 19.89], [-2.23, -1.29, 20.69], [-2.23, 9.03, 22.59], [-2.23, -1.29, 23.39], [-4.46, 7.75, 25.43], [-2.24, 9.01, 27.85], [-2.23, -1.28, 28.24], [-6.77, 1.42, 50.32], [-7.12, 3.2, 48.36], [-8.25, 0.08, 48.45], [-6.38, -0.64, 47.38], [-8.62, 1.97, 47.28], [-6.75, 1.29, 46.17], [-8.99, 3.92, 46.21], [-8.24, 0.03, 44.12], [-7.12, 3.25, 44.12], [-8.61, 1.96, 42.02], [-6.37, -0.62, 42.02], [-8.98, 3.89, 40.92], [-6.75, 1.32, 40.92], [-8.24, 0.03, 39.83], [-7.12, 3.25, 39.83], [-6.37, -0.62, 37.72], [-8.61, 1.96, 37.72], [-6.75, 1.33, 35.72], [-8.98, 3.87, 35.68], [-7.13, 3.27, 34.48], [-8.24, 0.01, 34.58], [-6.38, -0.57, 33.52], [-8.6, 1.9, 33.44], [-6.73, 1.25, 31.53], [-5.65, -4.39, 50.32], [-6.0, -2.6, 48.36], [-7.13, -5.72, 48.45], [-7.49, 5.17, 47.38], [-7.5, -3.83, 47.28], [-5.63, -4.51, 46.17], [-7.87, -1.89, 46.21], [-7.12, -5.78, 44.12], [-6.0, -2.55, 44.12], [-7.49, -3.84, 42.02], [-7.49, 5.18, 42.02], [-7.86, -1.91, 40.92], [-5.63, -4.49, 40.92], [-7.12, -5.78, 39.83], [-6.0, -2.55, 39.83], [-7.49, 5.18, 37.72], [-7.49, -3.84, 37.72], [-5.64, -4.47, 35.72], [-7.86, -1.94, 35.68], [-6.01, -2.54, 34.48], [-7.12, -5.79, 34.58], [-7.5, 5.23, 33.51], [-7.48, -3.91, 33.44], [-5.62, -4.55, 31.5], [-3.42, 2.06, 50.32], [-3.76, 3.85, 48.36], [-4.9, 0.73, 48.45], [-3.03, 0.01, 47.38], [-5.27, 2.62, 47.28], [-3.4, 1.94, 46.17], [-5.64, 4.56, 46.21], [-4.89, 0.67, 44.12], [-3.77, 3.89, 44.12], [-5.26, 2.6, 42.02], [-3.02, 0.02, 42.02], [-5.63, 4.54, 40.92], [-3.4, 1.96, 40.92], [-4.89, 0.67, 39.83], [-3.77, 3.89, 39.83], [-3.02, 0.03, 37.72], [-5.26, 2.6, 37.72], [-3.4, 1.98, 35.72], [-5.62, 4.52, 35.68], [-3.77, 3.91, 34.47], [-4.89, 0.66, 34.58], [-3.03, 0.07, 33.53], [-5.24, 2.54, 33.45], [-3.36, 1.8, 31.52], [-4.54, 7.87, 50.32], [-2.65, -1.96, 48.36], [-6.02, 6.53, 48.45], [-4.14, 5.81, 47.38], [-4.15, -3.19, 47.28], [-4.51, 7.74, 46.17], [-4.52, -1.24, 46.21], [-6.0, 6.47, 44.12], [-2.65, -1.91, 44.12], [-4.14, -3.2, 42.02], [-4.14, 5.83, 42.02], [-4.51, -1.26, 40.92], [-4.51, 7.76, 40.92], [-6.0, 6.47, 39.83], [-2.65, -1.91, 39.83], [-4.14, 5.83, 37.72], [-4.14, -3.2, 37.72], [-4.52, 7.78, 35.72], [-4.51, -1.29, 35.68], [-2.66, -1.9, 34.47], [-6.0, 6.46, 34.57], [-4.15, 5.88, 33.5], [-4.13, -3.26, 33.44], [-4.5, 7.69, 31.46], [-9.0, -5.03, 50.32], [-9.35, -3.25, 48.36], [-1.55, 1.37, 48.45], [-8.61, -7.09, 47.38], [-1.91, 3.26, 47.28], [-8.98, -5.16, 46.17], [-2.29, 5.21, 46.21], [-1.53, 1.32, 44.12], [-9.35, -3.2, 44.12], [-1.91, 3.25, 42.02], [-8.61, -7.07, 42.02], [-2.28, 5.18, 40.92], [-8.98, -5.13, 40.92], [-1.53, 1.32, 39.83], [-9.35, -3.2, 39.83], [-8.61, -7.07, 37.72], [-1.91, 3.25, 37.72], [-8.98, -5.11, 35.72], [-2.28, 5.16, 35.67], [-9.36, -3.18, 34.47], [-1.53, 1.3, 34.59], [-8.62, -7.02, 33.52], [-1.89, 3.18, 33.44], [-8.96, -5.26, 31.52], [-10.12, 0.77, 50.32], [-10.47, 2.56, 48.36], [-2.67, 7.18, 48.45], [-9.73, -1.28, 47.38], [-3.03, 9.07, 47.28], [-10.1, 0.65, 46.17], [-1.17, -0.6, 46.21], [-2.65, 7.12, 44.12], [-10.47, 2.6, 44.12], [-3.02, 9.05, 42.02], [-9.73, -1.26, 42.02], [-1.16, -0.62, 40.92], [-10.1, 0.67, 40.92], [-2.65, 7.12, 39.83], [-10.47, 2.6, 39.83], [-9.73, -1.26, 37.72], [-3.02, 9.05, 37.72], [-10.1, 0.69, 35.72], [-1.16, -0.65, 35.68], [-10.48, 2.62, 34.47], [-2.65, 7.1, 34.57], [-9.73, -1.22, 33.52], [-3.02, 8.99, 33.43], [-10.07, 0.55, 31.5]], "relaxed_positions_A": [[-4.47, -2.58, 7.28], [-6.71, -1.29, 7.86], [-6.7, -3.86, 10.06], [-4.47, -2.58, 12.16], [-6.7, -1.29, 12.96], [-4.47, -2.58, 14.86], [-6.7, -1.29, 15.66], [-6.7, -3.87, 17.77], [-4.47, -2.58, 19.89], [-6.7, -1.29, 20.69], [-4.47, -2.58, 22.59], [-6.7, -1.29, 23.39], [-6.69, -3.85, 25.48], [-4.46, -2.58, 27.75], [-6.69, -1.31, 28.3], [-6.71, 1.29, 7.28], [-8.94, 2.58, 7.86], [-8.93, 0.0, 10.06], [-6.7, 1.29, 12.16], [-8.94, 2.58, 12.96], [-6.7, 1.29, 14.86], [-8.94, 2.58, 15.66], [-8.94, 0.0, 17.77], [-6.7, 1.29, 19.89], [-8.94, 2.58, 20.69], [-6.7, 1.29, 22.59], [-8.94, 2.58, 23.39], [-8.93, 0.01, 25.5], [-6.72, 1.29, 27.75], [-8.95, 2.62, 28.27], [-2.24, 1.29, 7.28], [-4.47, 2.58, 7.86], [-4.47, 0.0, 10.06], [-2.23, 1.29, 12.16], [-4.47, 2.58, 12.96], [-2.23, 1.29, 14.86], [-4.47, 2.58, 15.66], [-4.47, 0.0, 17.77], [-2.23, 1.29, 19.89], [-4.47, 2.58, 20.69], [-2.23, 1.29, 22.59], [-4.47, 2.58, 23.39], [-4.47, -0.01, 25.51], [-2.25, 1.3, 27.72], [-4.49, 2.62, 28.2], [-4.47, 5.16, 7.28], [-6.71, 6.45, 7.86], [-6.7, 3.87, 10.06], [-4.47, 5.16, 12.16], [-6.7, 6.45, 12.96], [-4.47, 5.16, 14.86], [-6.7, 6.45, 15.66], [-6.7, 3.87, 17.77], [-4.47, 5.16, 19.89], [-6.7, 6.45, 20.69], [-4.47, 5.16, 22.59], [-6.7, 6.45, 23.39], [-6.71, 3.87, 25.47], [-4.47, 5.17, 27.66], [-6.7, 6.43, 28.18], [-8.94, 5.16, 7.28], [-8.94, -5.16, 7.86], [-8.93, -7.73, 10.06], [-8.94, 5.16, 12.16], [-8.94, -5.16, 12.96], [-8.94, 5.16, 14.86], [-8.94, -5.16, 15.66], [0.0, 0.0, 17.77], [-8.94, 5.16, 19.89], [-8.94, -5.16, 20.69], [-8.94, 5.16, 22.59], [-8.94, -5.16, 23.39], [-2.24, 11.6, 25.49], [-8.95, 5.18, 27.68], [-8.94, -5.14, 28.16], [-8.94, -2.58, 7.28], [-2.24, 6.45, 7.86], [-2.23, 3.87, 10.06], [-8.94, -2.58, 12.16], [-2.23, 6.45, 12.96], [-8.94, -2.58, 14.86], [-2.23, 6.45, 15.66], [-2.23, 3.87, 17.77], [-8.94, -2.58, 19.89], [-2.23, 6.45, 20.69], [-8.94, -2.58, 22.59], [-2.23, 6.45, 23.39], [-2.24, 3.88, 25.46], [-8.93, -2.57, 27.68], [-2.23, 6.41, 28.24], [-2.24, 9.03, 7.28], [-2.24, -1.29, 7.86], [-4.47, 7.74, 10.06], [-2.23, 9.03, 12.16], [-2.23, -1.29, 12.96], [-2.23, 9.03, 14.86], [-2.23, -1.29, 15.66], [-4.47, 7.74, 17.77], [-2.23, 9.03, 19.89], [-2.23, -1.29, 20.69], [-2.23, 9.03, 22.59], [-2.23, -1.29, 23.39], [-4.46, 7.76, 25.49], [-2.24, 9.02, 27.78], [-2.23, -1.27, 28.32], [-6.77, 1.42, 50.33], [-7.12, 3.2, 48.38], [-8.26, 0.09, 48.46], [-6.38, -0.64, 47.4], [-8.62, 1.97, 47.29], [-6.75, 1.29, 46.18], [-8.99, 3.92, 46.22], [-8.24, 0.03, 44.14], [-7.12, 3.25, 44.14], [-8.61, 1.96, 42.03], [-6.38, -0.62, 42.03], [-8.98, 3.9, 40.94], [-6.75, 1.32, 40.94], [-8.24, 0.03, 39.84], [-7.12, 3.25, 39.84], [-6.38, -0.62, 37.73], [-8.61, 1.96, 37.73], [-6.76, 1.34, 35.66], [-8.98, 3.86, 35.61], [-7.13, 3.27, 34.48], [-8.24, 0.01, 34.59], [-6.39, -0.57, 33.51], [-8.6, 1.9, 33.42], [-6.72, 1.24, 31.61], [-5.66, -4.38, 50.33], [-6.0, -2.6, 48.38], [-7.14, -5.72, 48.46], [-7.5, 5.17, 47.4], [-7.5, -3.83, 47.29], [-5.63, -4.51, 46.18], [-7.88, -1.88, 46.22], [-7.12, -5.78, 44.14], [-6.01, -2.55, 44.14], [-7.5, -3.84, 42.03], [-7.5, 5.19, 42.03], [-7.87, -1.91, 40.94], [-5.63, -4.49, 40.94], [-7.12, -5.78, 39.84], [-6.01, -2.55, 39.84], [-7.5, 5.19, 37.73], [-7.5, -3.84, 37.73], [-5.64, -4.46, 35.66], [-7.86, -1.94, 35.61], [-6.01, -2.53, 34.48], [-7.12, -5.79, 34.6], [-7.51, 5.24, 33.51], [-7.48, -3.91, 33.42], [-5.64, -4.56, 31.6], [-3.42, 2.06, 50.33], [-3.77, 3.85, 48.38], [-4.9, 0.73, 48.46], [-3.03, 0.01, 47.4], [-5.27, 2.62, 47.29], [-3.4, 1.94, 46.18], [-5.64, 4.57, 46.22], [-4.89, 0.67, 44.14], [-3.77, 3.9, 44.14], [-5.26, 2.61, 42.03], [-3.03, 0.03, 42.03], [-5.63, 4.54, 40.94], [-3.4, 1.96, 40.94], [-4.89, 0.67, 39.84], [-3.77, 3.9, 39.84], [-3.03, 0.03, 37.73], [-5.26, 2.61, 37.73], [-3.4, 1.99, 35.66], [-5.63, 4.51, 35.61], [-3.78, 3.92, 34.47], [-4.89, 0.66, 34.59], [-3.03, 0.07, 33.52], [-5.24, 2.55, 33.43], [-3.36, 1.82, 31.61], [-4.54, 7.87, 50.33], [-2.65, -1.96, 48.38], [-6.02, 6.54, 48.46], [-4.15, 5.81, 47.4], [-4.15, -3.19, 47.29], [-4.52, 7.74, 46.18], [-4.53, -1.24, 46.22], [-6.01, 6.48, 44.14], [-2.66, -1.91, 44.14], [-4.14, -3.2, 42.03], [-4.14, 5.83, 42.03], [-4.52, -1.26, 40.94], [-4.52, 7.77, 40.94], [-6.01, 6.48, 39.84], [-2.66, -1.91, 39.84], [-4.14, 5.83, 37.73], [-4.14, -3.2, 37.73], [-4.52, 7.79, 35.66], [-4.51, -1.3, 35.61], [-2.66, -1.89, 34.47], [-6.0, 6.46, 34.59], [-4.15, 5.88, 33.52], [-4.13, -3.26, 33.42], [-4.5, 7.65, 31.58], [-9.01, -5.03, 50.33], [-9.35, -3.25, 48.38], [-1.55, 1.38, 48.46], [-8.61, -7.09, 47.4], [-1.92, 3.26, 47.29], [-8.99, -5.16, 46.18], [-2.29, 5.21, 46.22], [-1.54, 1.32, 44.14], [-9.36, -3.2, 44.14], [-1.91, 3.25, 42.03], [-8.61, -7.07, 42.03], [-2.28, 5.19, 40.94], [-8.98, -5.13, 40.94], [-1.54, 1.32, 39.84], [-9.36, -3.2, 39.84], [-8.61, -7.07, 37.73], [-1.91, 3.25, 37.73], [-8.99, -5.11, 35.66], [-2.28, 5.15, 35.61], [-9.36, -3.18, 34.48], [-1.53, 1.3, 34.6], [-8.62, -7.02, 33.52], [-1.89, 3.18, 33.42], [-8.96, -5.27, 31.62], [-10.12, 0.78, 50.33], [-10.47, 2.56, 48.38], [-2.67, 7.18, 48.46], [-9.73, -1.28, 47.4], [-3.04, 9.07, 47.29], [-10.1, 0.65, 46.18], [-1.17, -0.59, 46.22], [-2.66, 7.12, 44.14], [-10.47, 2.61, 44.14], [-3.03, 9.05, 42.03], [-9.73, -1.26, 42.03], [-1.17, -0.62, 40.94], [-10.1, 0.67, 40.94], [-2.66, 7.12, 39.84], [-10.47, 2.61, 39.84], [-9.73, -1.26, 37.73], [-3.03, 9.06, 37.73], [-10.11, 0.7, 35.66], [-1.16, -0.65, 35.62], [-10.48, 2.62, 34.47], [-2.65, 7.11, 34.59], [-9.74, -1.22, 33.52], [-3.01, 8.99, 33.42], [-10.07, 0.55, 31.6]], "largest_force_eV_per_A": 0.021}, "notes_on_the_results": {"warnings": ["Alone, the slab of RbLuO₂ has states deep in its gap, as a face that isn't fully reconstructed does. Its bare levels, the dipole and the work may therefore be far from a real surface's, and so may the line-up where the crystals hardly bond."]}, "run_times": ["structure search with the learned potential PET-MAD and D3 (249 atoms): 185 s on 16 vCPUs (AMD EPYC).", "r²SCAN+rVV10 potentials and edges of a bulk crystal in our DFT code (5 atoms): 4 s on 16 vCPUs (AMD EPYC).", "HSE06 band edges of a bulk crystal in our DFT code (5 atoms): 6 s on 16 vCPUs (AMD EPYC).", "r²SCAN+rVV10 potentials and edges of a bulk crystal in our DFT code (4 atoms): 2 s on 16 vCPUs (AMD EPYC).", "HSE06 band edges of a bulk crystal in our DFT code (4 atoms): 14 s on 16 vCPUs (AMD EPYC).", "r²SCAN+rVV10 relaxation of a slab in our DFT code (249 atoms): 5,682 s on 60 vCPUs (Intel Xeon).", "r²SCAN+rVV10 single point of a slab in our DFT code (249 atoms): 775 s on 60 vCPUs (AMD EPYC).", "r²SCAN+rVV10 relaxation of a slab in our DFT code (105 atoms): 87 s on 16 vCPUs (Intel Xeon).", "r²SCAN+rVV10 single point of a slab in our DFT code (105 atoms): 70 s on 16 vCPUs (Intel Xeon).", "r²SCAN+rVV10 relaxation of a slab in our DFT code (144 atoms): 1,099 s on 16 vCPUs (Intel Xeon).", "r²SCAN+rVV10 single point of a slab in our DFT code (144 atoms): 291 s on 16 vCPUs (Intel Xeon)."]}